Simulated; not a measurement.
{"film": "amorphous Ga–Zn oxide (Ga:Zn = 1:2)", "defect": "one H in an oxygen vacancy", "series": "Single H atoms in oxygen vacancies in amorphous Ga–Zn oxide (Ga:Zn = 1:2), from site to site", "method": "Plane-wave PAW DFT in our DFT code, at the one k-point (¼, ¼, ¼) and at the film's own fixed lattice. r²SCAN found the structures, with the middle of a smooth cutoff at 330 eV in the searches and then at 540 eV. HSE06, DD-PBE0 and HISS are single points at those structures, at 510 eV. DD-PBE0 has 1/ε∞ = 0.302 of exact exchange, by the film's calculated ε∞, and HISS is a double range-separated hybrid. An even number of electrons was relaxed without spin, and then tested for a lower magnetic state in r²SCAN, but in the hybrids only at saddles with a narrow gap. \"HSE06, relaxed\" is no single point, but has each structure converged again in HSE06. At each charge DFT relaxed starting structures about the site, and for a full shell that stayed there a learned potential proposed more. The lowest form at the site was taken, which needn't be the lowest in the cell. Where hops were searched, it then settled, step by step, into any lower minimum that it reaches with its electrons kept, either over less than 0.2 eV or, if that minimum is no hop away, by a way no higher than its lowest hop. Values are for the settled form unless they say otherwise. Only forms with the H on metal were searched, and a hydroxyl beside trapped electrons may lie lower. Further electrons count as the defect's if a metal within 4.2 Å of the H has a good share of them, so their trap may be a new bond beside it. Some starts at −1 moved metals or an O by 1 to 3 Å to make room for one, and how fast such a form arises is unknown. The learned potential followed up only the first round of those starts, and only where that gave a new or lower form. A hop moves an O or H by over 1.5 Å to another site, or changes what an H is bonded to. It keeps any trapped electrons at every minimum and saddle on its way, and in r²SCAN has a barrier back of at least 0.15 eV. Its barrier is r²SCAN's highest saddle over the start, with no zero-point energy or correction for images. Where it has several, those within 0.1 eV of that one were tested too, and some lower ones, as where its prefactor is large. Its rate adds the waiting time over any of them that lengthens the wait by a quarter or more in some method. An untested one may still be the slowest. A rate is along that one way, and counts no time in any minimum but the start. A hop's end may fall further. A single hop may be undone, so these aren't the activation energies of diffusion. Climbing-image nudged elastic bands (NEBs) ran towards the likeliest neighbouring minima. A saddle was sought at each hump, and any that converged was relaxed down both sides, until saddles, or NEBs with no hump, joined the two ends, or a few rounds had run. The lowest hops found are given, with each sort of end in turn. Rates are from harmonic transition-state theory with quantum modes and no thermal expansion, times Skodje and Truhlar's tunnelling factor for a parabolic barrier. A prefactor is one saddle's rate divided by exp(−barrier/kT), so it includes the zero-point energy, which the barrier leaves out. Every method's rate has r²SCAN's prefactor, in which any other mode within 15 cm⁻¹ of zero counts as 15. The modes are the whole cell's, at the lower cutoff. Structures and charges are r²SCAN's. In, Ga and Zn count as bonded to O within 2.65, 2.35 and 2.5 Å, and to H within 2.45, 2.2 and 2.25. A bond to O is broken or made if it passes that by 0.15 Å on both sides. Coordinates are in Å from the O, the vacant site, the H or the middle of two H.", "film's_making": "The film is modelled by 7 cubic, periodic and stoichiometric cells of 156 atoms, with no surface and no hydrogen of their own. A learned potential cooled each from a melt, at 30 K/ps from 1,900 to 700 K, at no pressure. Most compositions were cooled more slowly, but those like this one then tend to crystallise. 1 more of this film's cells was dropped for beginning to crystallise. r²SCAN relaxed the cells to zero pressure, though a cube keeps a shear stress of about 1 GPa, and aged them: it put a vacancy (neutral, and +2) or a proton at each O, or a hydride beside each metal atom, relaxed, undid that and relaxed again, and kept any form that was over 0.04 eV lower with no O–O or metal–metal bond. A wider search can still find lower ones. A sputtered or ALD film isn't made so, and its structure may differ.", "known_errors": "At 34 sites r²SCAN's search was repeated with twice the effort and another seed. Of their 50 lowest barriers, 37 stayed within 0.05 eV. The rest moved by a median of 24%, and three several-fold, mostly as the defect began in another form. At the full cutoff and with opposite finite differences, 12 hops' r²SCAN prefactors moved by 0.08 of a decade (root mean square; 20%), but the harmonic approximation itself wasn't tested. Converged again in cells eight times as large, in r²SCAN at the lower cutoff, 61 barriers moved by 0.10 eV (root mean square; 12% of their mean), and most where the defect rearranges the film widely. Nine more had saddles whose filled level lay over r²SCAN's conduction edge or within 0.3 eV of it, and at least four of those ionised. Even with their electrons kept at the defect, the nine fell by 25% on average (17% in HSE06 at those structures), and two by over 75%. At the same structures, 31 r²SCAN barriers differed in VASP by 0.05 eV (root mean square; 6%). Against the RPA at the same structures, 36 barriers of defects with H were on average 12% lower in r²SCAN, and 7 to 8% in HSE06 and DD-PBE0, while HISS's scattered by 12%. For 24 of bare vacancies, the root mean square difference was 5% in HSE06 and DD-PBE0, 10% in r²SCAN and 14% in HISS.", "lab_check": "We found no measured barrier or rate that is known to be this defect's, so these values are unchecked. Models of films' anneals and transistors' drift that were built on like calculations have missed their tests against measurements.", "cell": {"atoms": "Ga24 Zn48 O84", "side_Å": 12.56, "film's_density_g/cm³": 5.14}, "site": "cell 1, site 123 (GaZn3), an O that was chosen at random, apart from its cell's others", "charges": [{"charge": "+1", "start": {"vacant_O_site_in_the_perfect_film": {"its_metals_(and_how_many_O_each_has)": "Ga at 1.89 Å (5 O), Zn at 1.96 Å (4 O), Zn at 2.01 Å (4 O), Zn at 2.02 Å (4 O)", "Bader_charge_e": -1.3, "electron's_potential_energy_over_the_mean_at_O_eV": 0.22}, "hydrogen_is": "H on metal", "hydrogen": [{"nearest_O_Å": 2.446, "its_metals": "Ga at 1.68 Å (4 O), Zn at 1.71 Å (3 O)", "Bader_charge_e": -0.46}]}, "search": "36 relaxations at neighbouring places, 23 NEBs and 26 saddles", "hops": [{"hop": "from H on metal to a hydroxyl", "saddles_on_the_way": 2, "H_moves_Å": [2.7], "film's_change": {"furthest_move": "Zn by 1.10 Å", "move_over_0.5_Å": "2 Zn, 1 Ga and 1 O", "bonds_broken": "1 Ga–O and 2 Zn–O", "bonds_made": "2 Zn–O"}, "saddle": {"its_unstable_mode_moves_most": "H", "hydrogen": [{"nearest_O_Å": 1.387, "next_O_Å": 2.65, "between_those_O_Å": 2.98, "nearest_O's_metals": "Ga at 1.89 Å (4 O), Zn at 1.94 Å (4 O), Zn at 2.11 Å (4 O)", "its_metals": "Ga at 1.71 Å (3 O), Zn at 2.18 Å (3 O)", "Bader_charge_e": 0.03}], "atoms_within_3.5_Å_of_the_moving_H_xyz": "H 0.00 0.00 0.00; O -0.74 0.32 1.13; Ga 1.41 -0.93 -0.29; Zn -0.35 -0.12 -2.15; Zn -2.38 -0.46 0.06; Zn -0.02 2.10 1.42; O 1.23 -1.91 1.37; O -1.56 -2.23 0.28; O -2.16 0.49 -1.72; Ga -0.51 -2.51 1.72; O 3.12 -0.21 -0.06; Ga -1.13 0.05 2.96; O -1.65 2.75 0.41; O 1.87 -2.38 -1.39", "imaginary_wavenumber_cm⁻¹": 1153}, "end": {"hydrogen_is": "a hydroxyl", "hydrogen": [{"nearest_O_Å": 0.988, "next_O_Å": 1.66, "between_those_O_Å": 2.59, "nearest_O's_metals": "Ga at 1.88 Å (4 O), Zn at 1.89 Å (4 O)", "Bader_charge_e": 0.6}], "trapped_electrons": {"of_the_highest_filled_level": "Ga with 3 O has 24% (and gains 0.81 e), Zn with 3 O has 18% (and gains 0.36 e)", "closest_of_those_metals": "Ga–Zn at 2.42 Å, against 3.30 in the perfect film"}}, "end_over_the_start_eV": {"r²SCAN": 0.31, "HSE06": 0.24, "DD-PBE0": 0.24, "HISS": 0.29, "HSE06, relaxed": 0.24}, "barrier_eV": {"r²SCAN": 1.01, "HSE06": 1.03, "DD-PBE0": 1.05, "HISS": 1.11, "HSE06, relaxed": 1.04}, "barrier's_range_across_methods": {"eV": 0.1, "percent_of_their_mean": 9}, "zero-point_change_eV": -0.05, "rates": {"100 °C": {"prefactor_THz": 6.0, "log10_of_the_rate_per_second": {"r²SCAN": -0.9, "HSE06": -1.1, "DD-PBE0": -1.4, "HISS": -2.2, "HSE06, relaxed": -1.2}, "range_in_decades": 1.3, "H's_rate_over_D's": 3.2}, "250 °C": {"prefactor_THz": 2.5, "log10_of_the_rate_per_second": {"r²SCAN": 2.7, "HSE06": 2.5, "DD-PBE0": 2.3, "HISS": 1.7, "HSE06, relaxed": 2.4}, "range_in_decades": 0.9, "H's_rate_over_D's": 2.1}, "400 °C": {"prefactor_THz": 1.8, "log10_of_the_rate_per_second": {"r²SCAN": 4.7, "HSE06": 4.5, "DD-PBE0": 4.4, "HISS": 3.9, "HSE06, relaxed": 4.5}, "range_in_decades": 0.7, "H's_rate_over_D's": 1.8}}}, {"hop": "H moves among the metals", "saddles_on_the_way": 1, "H_moves_Å": [3.22], "film's_change": {"furthest_move": "O by 0.97 Å", "move_over_0.5_Å": "2 O and 2 Zn", "bonds_broken": "4 Zn–O", "bonds_made": "4 Zn–O"}, "saddle": {"its_unstable_mode_moves_most": "H", "hydrogen": [{"nearest_O_Å": 2.518, "its_metals": "Zn at 1.59 Å (3 O)", "Bader_charge_e": -0.41}], "atoms_within_3.5_Å_of_the_moving_H_xyz": "H 0.00 0.00 0.00; Zn 1.10 0.90 0.72; O -1.54 0.86 -1.80; O -0.54 -2.14 1.31; Zn -0.22 2.18 -1.47; O 0.92 0.05 2.54; Zn -2.74 0.36 -0.53; Ga -0.73 -0.80 2.61; Ga -1.06 -2.63 -0.39; O 0.89 2.73 0.08; Zn -0.94 -0.53 -3.00; O 2.47 -0.89 -1.84; O -0.52 -2.38 -2.19; O 3.15 1.06 0.33; O -2.81 -1.97 -0.46", "imaginary_wavenumber_cm⁻¹": 170}, "end": {"hydrogen_is": "H on metal", "hydrogen": [{"nearest_O_Å": 2.534, "its_metals": "Zn at 1.67 Å (3 O), Zn at 1.68 Å (3 O)", "Bader_charge_e": -0.41}]}, "end_over_the_start_eV": {"r²SCAN": 0.67, "HSE06": 0.69, "DD-PBE0": 0.71, "HISS": 0.7, "HSE06, relaxed": 0.69}, "barrier_eV": {"r²SCAN": 1.23, "HSE06": 1.27, "DD-PBE0": 1.3, "HISS": 1.31, "HSE06, relaxed": 1.27}, "barrier's_range_across_methods": {"eV": 0.09, "percent_of_their_mean": 7}, "zero-point_change_eV": -0.05, "rates": {"100 °C": {"prefactor_THz": 71.0, "log10_of_the_rate_per_second": {"r²SCAN": -2.7, "HSE06": -3.3, "DD-PBE0": -3.6, "HISS": -3.9, "HSE06, relaxed": -3.4}, "range_in_decades": 1.2, "H's_rate_over_D's": 1.5}, "250 °C": {"prefactor_THz": 59.0, "log10_of_the_rate_per_second": {"r²SCAN": 2.0, "HSE06": 1.6, "DD-PBE0": 1.3, "HISS": 1.1, "HSE06, relaxed": 1.5}, "range_in_decades": 0.8, "H's_rate_over_D's": 1.4}, "400 °C": {"prefactor_THz": 54.0, "log10_of_the_rate_per_second": {"r²SCAN": 4.6, "HSE06": 4.2, "DD-PBE0": 4.0, "HISS": 3.9, "HSE06, relaxed": 4.2}, "range_in_decades": 0.6, "H's_rate_over_D's": 1.3}}}, {"hop": "from H on metal to a hydroxyl", "saddles_on_the_way": 1, "H_moves_Å": [2.49], "film's_change": {"furthest_move": "Zn by 0.52 Å", "move_over_0.5_Å": "1 Zn", "bonds_broken": "2 Zn–O", "bonds_made": "2 Zn–O"}, "saddle": {"its_unstable_mode_moves_most": "H", "hydrogen": [{"nearest_O_Å": 1.365, "next_O_Å": 2.49, "between_those_O_Å": 2.91, "nearest_O's_metals": "Ga at 1.88 Å (4 O), Zn at 2.00 Å (4 O), Zn at 2.02 Å (4 O)", "its_metals": "Ga at 1.82 Å (4 O), Zn at 1.91 Å (3 O)", "Bader_charge_e": 0.05}], "atoms_within_3.5_Å_of_the_moving_H_xyz": "H 0.00 0.00 0.00; O -0.86 -0.87 0.61; Ga 1.71 0.39 0.46; Zn 0.17 1.10 -1.55; Zn -2.29 0.43 0.06; O -0.25 -1.10 -2.22; O 0.78 1.48 1.91; Ga -0.01 -1.45 2.18; Zn -1.36 -2.15 -0.87; O 1.75 -0.97 1.85; O 2.37 -1.08 -0.82; O -1.75 1.73 -1.26; Ga 1.53 -1.74 -2.28", "imaginary_wavenumber_cm⁻¹": 1203}, "end": {"hydrogen_is": "a hydroxyl", "hydrogen": [{"nearest_O_Å": 0.981, "next_O_Å": 2.32, "between_those_O_Å": 2.87, "nearest_O's_metals": "Ga at 1.94 Å (4 O), Zn at 2.09 Å (4 O), Zn at 2.17 Å (5 O)", "Bader_charge_e": 0.54}], "trapped_electrons": {"of_the_highest_filled_level": "Zn with 2 O has 19% (and gains 0.49 e), Ga with 4 O has 16% (and gains 0.62 e)", "closest_of_those_metals": "Zn–Ga at 2.52 Å, against 3.30 in the perfect film"}}, "end_over_the_start_eV": {"r²SCAN": 0.89, "HSE06": 0.86, "DD-PBE0": 0.91, "HISS": 1.06, "HSE06, relaxed": 0.85}, "barrier_eV": {"r²SCAN": 1.4, "HSE06": 1.46, "DD-PBE0": 1.53, "HISS": 1.7, "HSE06, relaxed": 1.47}, "barrier's_range_across_methods": {"eV": 0.3, "percent_of_their_mean": 20}, "zero-point_change_eV": -0.08, "rates": {"100 °C": {"prefactor_THz": 220.0, "log10_of_the_rate_per_second": {"r²SCAN": -4.6, "HSE06": -5.4, "DD-PBE0": -6.4, "HISS": -8.7, "HSE06, relaxed": -5.5}, "range_in_decades": 4.1, "H's_rate_over_D's": 3.3}, "250 °C": {"prefactor_THz": 79.0, "log10_of_the_rate_per_second": {"r²SCAN": 0.4, "HSE06": -0.2, "DD-PBE0": -0.9, "HISS": -2.5, "HSE06, relaxed": -0.2}, "range_in_decades": 2.9, "H's_rate_over_D's": 2.1}, "400 °C": {"prefactor_THz": 53.0, "log10_of_the_rate_per_second": {"r²SCAN": 3.2, "HSE06": 2.8, "DD-PBE0": 2.2, "HISS": 1.0, "HSE06, relaxed": 2.8}, "range_in_decades": 2.3, "H's_rate_over_D's": 1.7}}}]}], "note_on_the_runs": "A run of rough relaxations has up to four, with the time of all and the steps of the longest.", "run_times": ["rough r²SCAN relaxations of a search, in our DFT code, 9 runs (156 atoms): 634 to 1,358 s each on 4 vCPUs (AMD EPYC, Intel Xeon).", "rough r²SCAN bands, with their saddles and descents, in our DFT code, 23 runs (156 atoms): 191 to 4,074 s each on 4 vCPUs (AMD EPYC, Intel Xeon).", "r²SCAN saddle search and single point, in our DFT code, 3 runs (156 atoms): 280 to 487 s each on 8 vCPUs (AMD EPYC 9755).", "single points in HSE06, DD-PBE0, HISS, with the search for lower states, in our DFT code, 6 runs (156 atoms): 36 to 52 s each on one H100.", "HSE06 saddle search and single point, in our DFT code, 3 runs (156 atoms): 22 to 28 s each on one H100.", "r²SCAN relaxation and single point, in our DFT code, 3 runs (156 atoms): 260 to 322 s each on 8 vCPUs (AMD EPYC 9755).", "HSE06 relaxation and single point, in our DFT code, 3 runs (156 atoms): 24 to 31 s each on one H100.", "the whole cell's rough r²SCAN force constants, by finite differences, in our DFT code, 4 runs (156 atoms): 146 to 155 s each on one H100."]}